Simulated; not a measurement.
{"material": "Fm-3m PbSe(110) on C2/m As₂Te₃(201)", "family": "junctions of semiconductors and insulators", "design": {"substrate": "As2Te3", "film": "PbSe", "fit": 1}, "method": "One abrupt interface between two stoichiometric slabs in vacuum, at 0 K, with the film strained to the substrate. Indices are on the axes of each space group's standard setting. Each crystal was relaxed beforehand in r²SCAN+rVV10 in VASP. The learned potential PET-MAD ranked its faces and endings, and with D3 chose the arrangement, and but for magnetic metals and some other magnets set the film's thinning and inner displacements and each slab's far face, which DFT holds as they are. r²SCAN+rVV10 in our DFT code (PAW, 480 eV, dipole correction) relaxed up to 6 Å on each side of the interface, and the same atoms of each slab alone, for up to three pairs of endings. The values are those of the pair with the highest work of separation less the cost of its two cuts, which is the potential's less what the bare slabs gain in DFT. Band edges are those of the unstrained bulk crystals in HSE06, plus any spin–orbit shift, lined up by the atoms' potentials in each slab's middle, and followed to the interface along any field there. The spin–orbit shifts of As₂Te₃ and PbSe are HSE06's own, on that build. They're how far the whole zone's edges move, against the mean potential, when the coupling is turned on.", "check_against_measurements": {"summary": "The valence offsets were compared with published measurements on 103 pairs, whatever face was measured, and the conduction offsets on 40, many of them derived from measured gaps. They were 0.91 and 0.93 eV off (root mean square). Half of the valence offsets were within 0.38 eV, but 19 missed by over 1 eV, and the worst by 3.9 eV. Sorted afterwards, those with a face that is said to be made neutral by a partly filled plane, or with a warning of a field, did no better than predicting no change, and those with a gap of over 6 eV were about 1.2 eV off. The work and the dipole are unchecked. About a fifth of the library was added after this comparison: most of its magnets, ordered alloys and semimetals, every crystal of over 24 atoms, and those with Pr, Nd or a noble gas.", "properties": {"valence offset": {"bar": "missed, with a mean error in a change of 0.92 eV, against a bar of 0.35 and 1.76 for predicting no change", "least_change_taken_as_resolved": "0.95 eV"}, "conduction offset": {"bar": "missed, with a mean error in a change of 0.70 eV, against a bar of 0.35 and 1.42 for predicting no change", "least_change_taken_as_resolved": "0.95 eV"}}}, "known_limit": "Our DFT code often warns that a k-mesh, which is shifted off Γ, lacks the crystal's symmetry. For 107 bulk crystals with that warning, the HSE06 gaps were within 0.1 eV of VASP's. Its effect on the slabs is untested.", "warnings": ["Nothing tests how far the two crystals would react in time, or whether this interface could be grown. Other faces, endings or oxygen contents can give very different values."], "caution": "Some of these results are doubtful; see the notes after them.", "substrate": {"formula": "As2Te3", "space_group": "C2/m", "lattice_lengths_A": [14.653, 4.022, 10.022], "face": "(201)", "cells_in_the_ending": 1, "outer_planes_before_relaxing": "Te, Te at 0.6 Å, AsTe at 1.3 Å, As at 1.9 Å", "on_the_relaxed_bare_face": "each element's outermost atom lies at a depth of 0.0 Å for Te and 1.4 Å for As", "hse06_gap_eV": 0.58, "r2scan_rvv10_gap_without_spin_orbit_coupling_eV": 0.57, "spin_orbit_coupling_included": true, "bare_ionisation_energy_eV": 4.92, "bare_electron_affinity_eV": 4.33}, "film": {"formula": "PbSe", "space_group": "Fm-3m", "lattice_lengths_A": [6.145, 6.145, 6.145], "face": "(110)", "cells_in_the_ending": 1, "outer_planes_before_relaxing": "PbSe, PbSe at 2.2 Å", "on_the_relaxed_bare_face": "each element's outermost atom lies at a depth of 0.0 Å for Se and 0.1 Å for Pb", "note": "The lattice lengths are the unstrained crystal's, and the bare levels the strained film's.", "hse06_gap_eV": 0.15, "r2scan_rvv10_gap_without_spin_orbit_coupling_eV": 0.57, "spin_orbit_coupling_included": true, "bare_ionisation_energy_eV": 4.65, "bare_electron_affinity_eV": 4.5}, "fit": "6 cells of PbSe(110) on 3 of As₂Te₃(201), with [001] along [010], in 155.4 Å² and 252 atoms; the film is strained by −1.2% and −1.8% in the plane and +1.3% along its normal", "values": {"valence_offset_eV": 0.38, "conduction_offset_eV": -0.05, "work_of_separation_J_per_m2": 0.37, "shortest_distance_across_A": 3.24, "interface_dipole_eV": 0.12, "alignment": "between types I and II, as the two conduction edges are nearly level"}, "standard_errors": {}, "definitions": {"valence_offset_eV": "The film's valence edge less the substrate's.", "conduction_offset_eV": "The film's conduction edge less the substrate's.", "work_of_separation_J_per_m2": "The energy to part the interface into two relaxed slabs, with the film still strained.", "shortest_distance_across_A": "The shortest distance between an atom of the substrate and one of the film.", "interface_dipole_eV": "How far joining raises the film's levels against the substrate's, from where a common vacuum level puts them."}, "search": ["the learned potential PET-MAD, with D3's dispersion, relaxed 32 placings, and has a work of separation of 0.39 J/m² for this one", "As₂Te₃ ends, before relaxing and in one cell of its face, in Te, Te at 0.6 Å, AsTe at 1.3 Å, As at 1.9 Å", "PbSe ends, before relaxing and in one cell of its face, in PbSe, PbSe at 2.2 Å"], "other_endings": [], "bonding": "shortest distance across 3.24 Å (Pb–Te, the film's atom first); contacts within 1.17 times their covalent radii and 0.7 Å of both atoms' shortest: Pb–Te 0.6 per nm² at 3.24 Å", "structure": {"cell_A": [[-12.065, 0.0, 0.0], [-6.032, -12.884, 0.0], [0.0, 0.0, 60.48]], "symbols": "Te Te As Te As As Te As Te Te Te Te As Te As As Te As Te Te Te Te As Te As As Te As Te Te Te Te As Te As As Te As Te Te Te Te As Te As As Te As Te Te Te Te As Te As As Te As Te Te Te Te As Te As As Te As Te Te Te Te As Te As As Te As Te Te Te Te As Te As As Te As Te Te Te Te As Te As As Te As Te Te Te Te As Te As As Te As Te Te Te Te As Te As As Te As Te Te Pb Se Pb Se Pb Se Pb Se Pb Se Pb Se Pb Se Pb Se Pb Se Pb Se Pb Se Pb Se Pb Se Pb Se Pb Se Pb Se Pb Se Pb Se Pb Se Pb Se Pb Se Pb Se Pb Se Pb Se Pb Se Pb Se Pb Se Pb Se Pb Se Pb Se Pb Se Pb Se Pb Se Pb Se Pb Se Pb Se Pb Se Pb Se Pb Se Pb Se Pb Se Pb Se Pb Se Pb Se Pb Se Pb Se Pb Se Pb Se Pb Se Pb Se Pb Se Pb Se Pb Se Pb Se Pb Se Pb Se Pb Se Pb Se Pb Se Pb Se Pb Se Pb Se Pb Se Pb Se Pb Se Pb Se", "substrate_atoms": 120, "positions_from_the_learned_potential_A": [[-14.07, -12.17, 7.48], [-12.06, -8.79, 8.03], [-12.05, -1.55, 8.78], [-14.08, -5.15, 8.73], [-12.07, -11.18, 9.32], [-14.08, -8.05, 9.92], [-2.0, -1.14, 10.52], [-12.06, -4.76, 10.52], [-14.07, -10.43, 11.21], [-12.06, -7.06, 11.8], [-2.01, -3.83, 13.12], [-12.06, -0.46, 13.77], [-14.08, -6.16, 14.36], [-12.06, -9.83, 14.51], [-12.06, -2.9, 15.04], [-12.06, -12.61, 15.62], [-12.06, -5.69, 16.15], [-14.08, -9.36, 16.3], [-2.01, -2.17, 16.89], [-14.08, -11.69, 17.54], [-12.06, -8.46, 18.8], [-14.08, -5.09, 19.45], [-12.06, -10.79, 20.04], [-12.06, -1.57, 20.19], [-14.08, -7.53, 20.72], [-12.06, -4.36, 21.3], [-14.08, -10.32, 21.83], [-2.01, -1.1, 21.98], [-12.06, -6.8, 22.57], [-2.01, -3.43, 23.22], [-12.07, -0.21, 24.59], [-12.06, -9.73, 25.16], [-12.07, -2.55, 25.83], [-14.11, -6.15, 25.7], [-12.07, -12.13, 26.5], [-14.11, -8.98, 26.95], [-1.99, -2.18, 27.64], [-12.07, -5.59, 27.36], [-14.04, -11.38, 28.33], [-12.07, -7.8, 28.79], [-10.05, -12.17, 7.48], [-8.04, -8.79, 8.03], [-8.03, -1.55, 8.78], [-10.06, -5.15, 8.73], [-8.04, -11.18, 9.32], [-10.06, -8.05, 9.92], [-10.04, -1.14, 10.52], [-8.04, -4.76, 10.52], [-10.05, -10.43, 11.21], [-8.04, -7.06, 11.8], [-10.05, -3.83, 13.12], [-8.04, -0.46, 13.77], [-10.05, -6.16, 14.36], [-8.04, -9.83, 14.51], [-8.04, -2.9, 15.04], [-8.04, -12.61, 15.62], [-8.04, -5.69, 16.15], [-10.05, -9.36, 16.3], [-10.05, -2.17, 16.89], [-10.05, -11.69, 17.54], [-8.04, -8.46, 18.8], [-10.05, -5.09, 19.45], [-8.04, -10.79, 20.04], [-8.04, -1.57, 20.19], [-10.05, -7.53, 20.72], [-8.04, -4.36, 21.3], [-10.05, -10.32, 21.83], [-10.05, -1.1, 21.98], [-8.04, -6.8, 22.57], [-10.05, -3.43, 23.22], [-8.07, -0.25, 24.58], [-8.07, -9.78, 25.15], [-8.07, -2.55, 25.84], [-10.03, -6.15, 25.71], [-8.08, -12.18, 26.43], [-10.03, -8.97, 26.99], [-10.09, -2.17, 27.64], [-8.0, -5.63, 27.42], [-10.1, -11.38, 28.33], [-8.01, -7.84, 28.83], [-6.03, -12.17, 7.48], [-16.08, -8.79, 8.03], [-4.01, -1.55, 8.78], [-6.04, -5.15, 8.73], [-16.09, -11.18, 9.32], [-6.04, -8.05, 9.92], [-6.02, -1.14, 10.52], [-4.02, -4.76, 10.52], [-6.03, -10.43, 11.21], [-4.02, -7.06, 11.8], [-6.03, -3.83, 13.12], [-4.02, -0.46, 13.77], [-6.03, -6.16, 14.36], [-16.09, -9.83, 14.51], [-4.02, -2.9, 15.04], [-16.09, -12.61, 15.62], [-4.02, -5.69, 16.15], [-6.03, -9.36, 16.3], [-6.03, -2.17, 16.89], [-6.03, -11.69, 17.54], [-4.02, -8.46, 18.8], [-6.03, -5.09, 19.45], [-16.09, -10.79, 20.04], [-4.02, -1.57, 20.19], [-6.03, -7.53, 20.72], [-4.02, -4.36, 21.3], [-6.03, -10.32, 21.83], [-6.03, -1.1, 21.98], [-4.02, -6.8, 22.57], [-6.03, -3.43, 23.22], [-4.0, -0.24, 24.57], [-16.07, -9.77, 25.14], [-4.0, -2.55, 25.83], [-6.05, -6.19, 25.67], [-16.07, -12.16, 26.45], [-6.05, -8.93, 27.05], [-6.04, -2.15, 27.63], [-4.08, -5.62, 27.4], [-6.04, -11.4, 28.34], [-4.05, -7.83, 28.81], [-5.98, -1.07, 52.96], [-9.01, -1.07, 53.0], [-9.0, -3.22, 51.05], [-5.99, -3.22, 51.01], [-5.99, -1.07, 48.59], [-8.99, -1.07, 48.6], [-9.0, -3.22, 46.5], [-5.98, -3.22, 46.5], [-5.98, -1.07, 44.3], [-9.0, -1.07, 44.3], [-9.0, -3.22, 42.09], [-5.98, -3.22, 42.09], [-5.98, -1.07, 39.89], [-9.0, -1.07, 39.89], [-9.0, -3.22, 37.69], [-5.98, -3.22, 37.69], [-5.98, -1.12, 35.53], [-9.0, -1.09, 35.64], [-9.01, -3.21, 33.1], [-5.99, -3.24, 33.07], [-6.08, -1.06, 31.14], [-8.96, -1.05, 31.14], [-12.01, -1.07, 52.96], [-2.97, -1.07, 53.0], [-2.97, -3.22, 51.05], [-12.02, -3.22, 51.01], [-12.02, -1.07, 48.59], [-2.96, -1.07, 48.6], [-2.97, -3.22, 46.5], [-12.02, -3.22, 46.5], [-12.02, -1.07, 44.3], [-2.97, -1.07, 44.3], [-2.97, -3.22, 42.09], [-12.02, -3.22, 42.09], [-12.02, -1.07, 39.89], [-2.97, -1.07, 39.89], [-2.97, -3.22, 37.69], [-12.02, -3.22, 37.69], [-12.01, -1.12, 35.5], [-2.97, -1.09, 35.65], [-2.97, -3.2, 33.12], [-12.02, -3.16, 33.19], [-12.13, -1.05, 31.11], [-2.94, -1.04, 31.16], [-12.01, -5.36, 52.96], [-2.97, -5.36, 53.0], [-15.03, -7.51, 51.05], [-12.02, -7.51, 51.01], [-12.02, -5.37, 48.59], [-2.96, -5.37, 48.6], [-15.03, -7.52, 46.5], [-12.02, -7.52, 46.5], [-12.02, -5.37, 44.3], [-2.97, -5.37, 44.3], [-15.03, -7.52, 42.09], [-12.02, -7.52, 42.09], [-12.02, -5.37, 39.89], [-2.97, -5.37, 39.89], [-15.03, -7.52, 37.69], [-12.02, -7.52, 37.69], [-12.02, -5.34, 35.52], [-2.96, -5.35, 35.61], [-15.02, -7.46, 33.2], [-12.01, -7.52, 33.18], [-11.94, -5.44, 31.14], [-2.97, -5.31, 31.18], [-5.98, -5.36, 52.96], [-9.01, -5.36, 53.0], [-9.0, -7.51, 51.05], [-5.99, -7.51, 51.01], [-5.99, -5.37, 48.59], [-8.99, -5.37, 48.6], [-9.0, -7.52, 46.5], [-5.98, -7.52, 46.5], [-5.98, -5.37, 44.3], [-9.0, -5.37, 44.3], [-9.0, -7.52, 42.09], [-5.98, -7.52, 42.09], [-5.98, -5.37, 39.89], [-9.0, -5.37, 39.89], [-9.0, -7.52, 37.69], [-5.98, -7.52, 37.69], [-5.99, -5.35, 35.51], [-9.0, -5.35, 35.61], [-8.99, -7.45, 33.19], [-5.98, -7.41, 33.18], [-5.87, -5.45, 31.05], [-9.05, -5.32, 31.16], [-12.01, -9.66, 52.96], [-15.04, -9.66, 53.0], [-15.03, -11.81, 51.05], [-12.02, -11.81, 51.01], [-12.02, -9.66, 48.59], [-15.03, -9.66, 48.6], [-15.03, -11.81, 46.5], [-12.02, -11.81, 46.5], [-12.02, -9.66, 44.3], [-15.03, -9.66, 44.3], [-15.03, -11.81, 42.09], [-12.02, -11.81, 42.09], [-12.02, -9.66, 39.89], [-15.03, -9.66, 39.89], [-15.03, -11.81, 37.69], [-12.02, -11.81, 37.69], [-12.02, -9.67, 35.57], [-15.03, -9.66, 35.6], [-15.04, -11.88, 33.22], [-12.01, -11.9, 33.28], [-11.92, -9.78, 31.28], [-15.04, -9.7, 31.36], [-5.98, -9.66, 52.96], [-9.01, -9.66, 53.0], [-9.0, -11.81, 51.05], [-5.99, -11.81, 51.01], [-5.99, -9.66, 48.59], [-8.99, -9.66, 48.6], [-9.0, -11.81, 46.5], [-5.98, -11.81, 46.5], [-5.98, -9.66, 44.3], [-9.0, -9.66, 44.3], [-9.0, -11.81, 42.09], [-5.98, -11.81, 42.09], [-5.98, -9.66, 39.89], [-9.0, -9.66, 39.89], [-9.0, -11.81, 37.69], [-5.98, -11.81, 37.69], [-5.99, -9.67, 35.58], [-8.99, -9.66, 35.6], [-8.99, -11.89, 33.25], [-5.98, -11.86, 33.16], [-5.9, -9.65, 31.2], [-9.0, -9.71, 31.38]], "relaxed_positions_A": [[-14.07, -12.17, 7.48], [-12.06, -8.79, 8.03], [-12.05, -1.55, 8.78], [-14.08, -5.15, 8.73], [-12.07, -11.18, 9.32], [-14.08, -8.05, 9.92], [-2.0, -1.14, 10.52], [-12.06, -4.76, 10.52], [-14.07, -10.43, 11.21], [-12.06, -7.06, 11.8], [-2.01, -3.83, 13.12], [-12.06, -0.46, 13.77], [-14.08, -6.16, 14.36], [-12.06, -9.83, 14.51], [-12.06, -2.9, 15.04], [-12.06, -12.61, 15.62], [-12.06, -5.69, 16.15], [-14.08, -9.36, 16.3], [-2.01, -2.17, 16.89], [-14.08, -11.69, 17.54], [-12.06, -8.46, 18.8], [-14.08, -5.09, 19.45], [-12.06, -10.79, 20.04], [-12.06, -1.57, 20.19], [-14.08, -7.53, 20.72], [-12.06, -4.36, 21.3], [-14.08, -10.32, 21.83], [-2.01, -1.1, 21.98], [-12.06, -6.8, 22.57], [-2.01, -3.43, 23.22], [-12.07, -0.17, 24.57], [-12.07, -9.73, 25.16], [-12.07, -2.53, 25.8], [-14.1, -6.27, 25.65], [-12.07, -12.14, 26.52], [-14.09, -9.0, 26.97], [-1.98, -2.09, 27.6], [-12.07, -5.62, 27.3], [-14.05, -11.4, 28.32], [-12.07, -7.76, 28.79], [-10.05, -12.17, 7.48], [-8.04, -8.79, 8.03], [-8.03, -1.55, 8.78], [-10.06, -5.15, 8.73], [-8.04, -11.18, 9.32], [-10.06, -8.05, 9.92], [-10.04, -1.14, 10.52], [-8.04, -4.76, 10.52], [-10.05, -10.43, 11.21], [-8.04, -7.06, 11.8], [-10.05, -3.83, 13.12], [-8.04, -0.46, 13.77], [-10.05, -6.16, 14.36], [-8.04, -9.83, 14.51], [-8.04, -2.9, 15.04], [-8.04, -12.61, 15.62], [-8.04, -5.69, 16.15], [-10.05, -9.36, 16.3], [-10.05, -2.17, 16.89], [-10.05, -11.69, 17.54], [-8.04, -8.46, 18.8], [-10.05, -5.09, 19.45], [-8.04, -10.79, 20.04], [-8.04, -1.57, 20.19], [-10.05, -7.53, 20.72], [-8.04, -4.36, 21.3], [-10.05, -10.32, 21.83], [-10.05, -1.1, 21.98], [-8.04, -6.8, 22.57], [-10.05, -3.43, 23.22], [-8.07, -0.23, 24.55], [-8.07, -9.74, 25.16], [-8.07, -2.54, 25.82], [-10.03, -6.27, 25.65], [-8.07, -12.16, 26.43], [-10.04, -9.0, 26.99], [-10.09, -2.09, 27.6], [-8.01, -5.66, 27.37], [-10.09, -11.4, 28.33], [-8.04, -7.85, 28.83], [-6.03, -12.17, 7.48], [-16.08, -8.79, 8.03], [-4.01, -1.55, 8.78], [-6.04, -5.15, 8.73], [-16.09, -11.18, 9.32], [-6.04, -8.05, 9.92], [-6.02, -1.14, 10.52], [-4.02, -4.76, 10.52], [-6.03, -10.43, 11.21], [-4.02, -7.06, 11.8], [-6.03, -3.83, 13.12], [-4.02, -0.46, 13.77], [-6.03, -6.16, 14.36], [-16.09, -9.83, 14.51], [-4.02, -2.9, 15.04], [-16.09, -12.61, 15.62], [-4.02, -5.69, 16.15], [-6.03, -9.36, 16.3], [-6.03, -2.17, 16.89], [-6.03, -11.69, 17.54], [-4.02, -8.46, 18.8], [-6.03, -5.09, 19.45], [-16.09, -10.79, 20.04], [-4.02, -1.57, 20.19], [-6.03, -7.53, 20.72], [-4.02, -4.36, 21.3], [-6.03, -10.32, 21.83], [-6.03, -1.1, 21.98], [-4.02, -6.8, 22.57], [-6.03, -3.43, 23.22], [-4.0, -0.23, 24.55], [-16.06, -9.74, 25.15], [-4.0, -2.54, 25.81], [-6.04, -6.31, 25.65], [-16.07, -12.16, 26.44], [-6.04, -8.92, 27.1], [-6.03, -2.08, 27.6], [-4.06, -5.66, 27.36], [-6.03, -11.4, 28.34], [-4.03, -7.84, 28.82], [-5.98, -1.07, 52.94], [-9.0, -1.07, 52.99], [-9.0, -3.22, 51.03], [-5.99, -3.22, 51.0], [-5.98, -1.07, 48.58], [-8.99, -1.07, 48.58], [-9.0, -3.22, 46.48], [-5.98, -3.22, 46.48], [-5.98, -1.07, 44.28], [-9.0, -1.07, 44.28], [-9.0, -3.22, 42.08], [-5.98, -3.22, 42.08], [-5.98, -1.07, 39.88], [-9.0, -1.07, 39.88], [-9.0, -3.22, 37.68], [-5.98, -3.22, 37.68], [-5.98, -1.11, 35.58], [-9.0, -1.09, 35.6], [-9.0, -3.2, 33.1], [-5.98, -3.23, 33.1], [-6.01, -1.05, 31.19], [-8.99, -1.05, 31.11], [-12.01, -1.07, 52.94], [-2.97, -1.07, 52.99], [-2.97, -3.22, 51.03], [-12.02, -3.22, 51.0], [-12.02, -1.07, 48.58], [-2.96, -1.07, 48.58], [-2.97, -3.22, 46.48], [-12.02, -3.22, 46.48], [-12.02, -1.07, 44.28], [-2.97, -1.07, 44.28], [-2.97, -3.22, 42.08], [-12.02, -3.22, 42.08], [-12.02, -1.07, 39.88], [-2.97, -1.07, 39.88], [-2.97, -3.22, 37.68], [-12.02, -3.22, 37.68], [-12.01, -1.11, 35.54], [-2.97, -1.09, 35.6], [-2.96, -3.2, 33.11], [-12.02, -3.17, 33.21], [-12.05, -1.07, 31.15], [-2.97, -1.05, 31.12], [-12.01, -5.36, 52.94], [-2.97, -5.36, 52.99], [-15.03, -7.51, 51.03], [-12.02, -7.51, 51.0], [-12.02, -5.37, 48.58], [-2.96, -5.37, 48.58], [-15.03, -7.52, 46.48], [-12.02, -7.52, 46.48], [-12.02, -5.37, 44.28], [-2.97, -5.37, 44.28], [-15.03, -7.52, 42.08], [-12.02, -7.52, 42.08], [-12.02, -5.37, 39.88], [-2.97, -5.37, 39.88], [-15.03, -7.52, 37.68], [-12.02, -7.52, 37.68], [-12.01, -5.35, 35.56], [-2.97, -5.35, 35.56], [-15.02, -7.45, 33.17], [-12.01, -7.53, 33.15], [-11.98, -5.4, 31.17], [-2.96, -5.3, 31.13], [-5.98, -5.36, 52.94], [-9.0, -5.36, 52.99], [-9.0, -7.51, 51.03], [-5.99, -7.51, 51.0], [-5.98, -5.37, 48.58], [-8.99, -5.37, 48.58], [-9.0, -7.52, 46.48], [-5.98, -7.52, 46.48], [-5.98, -5.37, 44.28], [-9.0, -5.37, 44.28], [-9.0, -7.52, 42.08], [-5.98, -7.52, 42.08], [-5.98, -5.37, 39.88], [-9.0, -5.37, 39.88], [-9.0, -7.52, 37.68], [-5.98, -7.52, 37.68], [-5.98, -5.36, 35.55], [-9.0, -5.35, 35.56], [-8.99, -7.45, 33.18], [-5.98, -7.42, 33.18], [-5.93, -5.41, 31.1], [-9.03, -5.31, 31.13], [-12.01, -9.66, 52.94], [-15.04, -9.66, 52.99], [-15.03, -11.81, 51.03], [-12.02, -11.81, 51.0], [-12.02, -9.66, 48.58], [-15.02, -9.66, 48.58], [-15.03, -11.81, 46.48], [-12.02, -11.81, 46.48], [-12.02, -9.66, 44.28], [-15.03, -9.66, 44.28], [-15.03, -11.81, 42.08], [-12.02, -11.81, 42.08], [-12.02, -9.66, 39.88], [-15.03, -9.66, 39.88], [-15.03, -11.81, 37.68], [-12.02, -11.81, 37.68], [-12.02, -9.66, 35.58], [-15.03, -9.65, 35.55], [-15.04, -11.9, 33.22], [-12.01, -11.9, 33.29], [-11.98, -9.79, 31.31], [-15.03, -9.72, 31.34], [-5.98, -9.66, 52.94], [-9.0, -9.66, 52.99], [-9.0, -11.81, 51.03], [-5.99, -11.81, 51.0], [-5.98, -9.66, 48.58], [-8.99, -9.66, 48.58], [-9.0, -11.81, 46.48], [-5.98, -11.81, 46.48], [-5.98, -9.66, 44.28], [-9.0, -9.66, 44.28], [-9.0, -11.81, 42.08], [-5.98, -11.81, 42.08], [-5.98, -9.66, 39.88], [-9.0, -9.66, 39.88], [-9.0, -11.81, 37.68], [-5.98, -11.81, 37.68], [-5.98, -9.67, 35.59], [-8.99, -9.65, 35.55], [-8.99, -11.91, 33.23], [-5.98, -11.89, 33.18], [-5.96, -9.68, 31.27], [-8.99, -9.72, 31.35]], "largest_force_eV_per_A": 0.057}, "notes_on_the_results": {"warnings": ["Spin–orbit coupling may close or invert PbSe's gap, so its edges may be out by a few tenths of an eV.", "The comparison with measurements had no search of the whole zone, and took every spin–orbit shift from r²SCAN, so it doesn't test how the edges of As₂Te₃ and PbSe are found here."]}, "run_times": ["structure search with the learned potential PET-MAD and D3 (252 atoms): 611 s on 16 vCPUs (AMD EPYC).", "r²SCAN+rVV10 potentials and edges of a bulk crystal in our DFT code, 2 runs (2 to 10 atoms): 4 to 6 s each on 16 vCPUs (AMD EPYC).", "HSE06 band edges of a bulk crystal in our DFT code, 2 runs (2 to 10 atoms): 6 to 19 s each on 16 vCPUs (AMD EPYC).", "r²SCAN+rVV10 relaxation of a slab in our DFT code (252 atoms): 859 s on 60 vCPUs (Intel Xeon).", "r²SCAN+rVV10 single point of a slab in our DFT code (252 atoms): 298 s on 60 vCPUs (Intel Xeon).", "r²SCAN+rVV10 relaxation of a slab in our DFT code, 2 runs (120 to 132 atoms): 293 to 401 s each on 16 vCPUs (AMD EPYC).", "r²SCAN+rVV10 single point of a slab in our DFT code, 2 runs (120 to 132 atoms): 104 to 142 s each on 16 vCPUs (AMD EPYC).", "r²SCAN+rVV10 relaxation of a slab in our DFT code, with no result as it stopped with an error, 2 runs: 305 to 757 s each on 16 vCPUs (AMD EPYC).", "r²SCAN+rVV10 single point of a slab in our DFT code, with no result as it stopped with an error, 2 runs: 482 to 631 s each on 16 vCPUs (AMD EPYC).", "HSE06 band edges of As₂Te₃, at listed points and over the zone, in our DFT code (10 atoms): 22 s on 16 vCPUs (AMD EPYC).", "HSE06 band edges of As₂Te₃ over the zone, without and with spin–orbit coupling, each started from r²SCAN, in our DFT code (10 atoms): 510 s on 16 vCPUs (Intel Xeon).", "HSE06 band edges of PbSe, at listed points and over the zone, in our DFT code (2 atoms): 9 s on 16 vCPUs (Intel Xeon).", "HSE06 band edges of PbSe over the zone, without and with spin–orbit coupling, each started from r²SCAN, in our DFT code (2 atoms): 41 s on 16 vCPUs (Intel Xeon)."]}